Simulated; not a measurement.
{"title": "Diffusion of Mg through Ti₅Si₃, as an interstitial", "series": ["Guests in Ti₅Si₃, between the sites", "Mg in silicides, between the sites"], "method": "Plane-wave PAW DFT in our DFT code, in a neutral periodic cell of the ideal crystal, of fixed size, at 0 K, with no zero-point energy or spin–orbit coupling. The learned potential PET-OMat-S 1.0 proposed starting structures, and gives none of the values. r²SCAN relaxed them with quicker settings: a 2×2×2 k-mesh, a smearing of 0.2 eV, coarser grids, larger cores for a host's late metals, and plane waves that fade out around 390 eV. r²SCAN's energies are single points at those structures, on a 5×5×5 mesh (interpolated from a coarser one) with that cutoff at 390 eV and a search for lower electronic and magnetic states, and are extrapolated from a smearing of 0.1 eV to none. PBEsol, RPBE and optB86b-vdW gave single points on the coarse mesh, with spin only where r²SCAN has moments and with those structures stretched to each one's own lattice, and take r²SCAN's correction for the mesh.", "search": "The potential found 9 forms and tried 40 paths between them. r²SCAN then made 11 relaxations, screened the saddles that could matter by single points, and made 2 climbing-image elastic bands, from bent starts. No saddle's vibrations were calculated. The search lets the guest push out a host atom that stays near, but adds no other defect to the ideal crystal. This is diffusion through the perfect lattice, while in a real film grain boundaries are often much faster.", "definitions": "The migration barrier is the highest saddle of the lowest path found on which the guest can travel without end, over the defect's lowest form. The highest saddle over the guest's own element is the solution energy plus the barrier. The guest comes from hexagonal close-packed Mg. A relaxation volume is by how much the defect would swell the crystal at a fixed shape (which the bulk modulus also assumes), and directions are on the conventional cell's three axes.", "known_errors": "Interstitials' barriers in compounds haven't been checked against measurements. In tests, a final mesh 1.6 times as dense moved 9 barriers by 0.01 eV on average (0.4% of their size, and 0.03 eV at most), and 21 vacancies' formation energies by 0.03 eV on average (1.4% of their size, and 0.13 eV at most). Cells of twice the size moved 14 barriers by 0.09 eV on average (3.0% of their size, and 0.39 eV at most), and 12 vacancies' formation energies by 0.07 eV on average (2.3% of their size, and 0.29 eV at most). VASP in our DFT code's place moved 7 barriers by 0.01 eV on average (0.3% of their size, and 0.02 eV at most), and 4 vacancies' formation energies by 0.01 eV on average (0.3% of their size, and 0.02 eV at most). The search can miss a lower path or form. Of 53 routes that a test searched again, twice as hard and with other potentials, 4 ended with a saddle or a resting form over 0.1 eV lower, and 2 with one that much higher, by up to 23% of the barrier. ", "host": {"name": "Ti₅Si₃", "structure": "Mn₅Si₃ type", "space_group": "P6_3/mcm (193)", "r²SCAN lattice constants, Å": [7.444, 7.444, 5.113], "r²SCAN bulk modulus, GPa": 148, "supercell": "144 sites, at least 12.89 Å from their images", "formation energy, eV per atom": {"r²SCAN": -0.81, "PBEsol": -0.84, "RPBE": -0.75, "optB86b-vdW": -0.78}, "r²SCAN chemical potentials, in eV from the pure elements'": {"Ti-rich": {"Ti": 0.0, "Si": -2.17}, "Si-rich": {"Ti": -1.3, "Si": 0.0}}}, "values": {"migration barrier, eV": {"r²SCAN": 0.97, "PBEsol": 1.0, "RPBE": 1.05, "optB86b-vdW": 0.99}, "solution energy, eV": {"r²SCAN": 2.86, "PBEsol": 2.66, "RPBE": 2.68, "optB86b-vdW": 2.58}, "highest saddle over the guest's own element, eV": {"r²SCAN": 3.82, "PBEsol": 3.66, "RPBE": 3.73, "optB86b-vdW": 3.57}, "directions": "That barrier is for travel along [0 0 1] or any equivalent.", "migration barrier in all three dimensions (an upper bound), eV": {"r²SCAN": 3.57, "PBEsol": 3.67, "RPBE": 3.4, "optB86b-vdW": 3.55}, "agreement": "r²SCAN, PBEsol, RPBE and optB86b-vdW put the migration barrier from 0.97 to 1.05 eV, a spread of 8% of r²SCAN's value."}, "rates": {"about": "Each is log₁₀ of a rate in s⁻¹, as ν exp(−E/kT) with that functional's energy. ν is 5.4 THz, the frequency in a sine-shaped well of the limiting hop's r²SCAN height, length and mass. That leaves out the entropy and the number of equivalent hops, which can add two or more decades, and an error of 0.1 eV is 0.75 decades at 400 °C.", "one interstitial's passages over the highest saddle": {"100 °C": {"r²SCAN": -0.3, "PBEsol": -0.8, "RPBE": -1.4, "optB86b-vdW": -0.6}, "400 °C": {"r²SCAN": 5.5, "PBEsol": 5.3, "RPBE": 4.9, "optB86b-vdW": 5.4}, "800 °C": {"r²SCAN": 8.2, "PBEsol": 8.0, "RPBE": 7.8, "optB86b-vdW": 8.1}}}, "the lowest form, in r²SCAN": {"form": "The guest lies off the sites, 2.26 Å from the nearest.", "guest's nearest atoms' distances, Å": {"Ti": [2.55, 2.55, 2.55, 2.55, 2.55, 2.55], "Si": [3.13, 3.13, 3.13, 3.13, 3.14, 3.14]}, "guest's moment, μB": 0.0, "relaxation volume, Å³": 17.5, "atoms around the guest (x y z from it, Å)": "Ti 1.04 -1.80 -1.47; Ti -1.04 1.80 1.47; Ti -1.04 -1.80 1.47; Ti 2.08 0.00 1.47; Ti 1.04 1.80 -1.47; Ti -2.08 0.00 -1.47; Si 1.44 2.49 1.25; Si -1.44 -2.49 -1.25; Si -2.87 0.00 1.25; Si 2.87 0.00 -1.25; Si -1.44 2.49 -1.25; Si 1.44 -2.49 1.25"}, "the highest saddle, in r²SCAN": {"on a hop in which": "the guest moves 2.56 Å", "guest's nearest atoms' distances, Å": {"Ti": [2.32, 2.32, 2.32], "Si": [2.85, 2.85, 2.86]}, "guest's moment, μB": 0.0, "relaxation volume, Å³": 18.7, "atoms around the guest (x y z from it, Å)": "Ti -1.16 2.01 0.00; Ti -1.15 -2.01 0.00; Ti 2.32 -0.01 0.00; Si 1.43 2.47 0.00; Si -2.85 0.00 0.00; Si 1.43 -2.48 0.00; Ti 0.94 1.62 2.55; Ti -1.87 0.00 2.55; Ti 0.94 1.62 -2.55; Ti -1.87 0.00 -2.55; Ti 0.94 -1.62 2.55; Ti 0.94 -1.62 -2.55"}, "path": {"about": "Energies here are r²SCAN's with the quicker settings, over form A, which is the lowest with the final ones. These hops can be repeated without end, and each round advances the guest by 2.56 Å along [0 0 1] on average.", "forms": {"A": {"energy, eV": 0.0, "form": "The guest lies off the sites, 2.26 Å from the nearest."}}, "hops": [{"from": "A", "to": "A", "in which": "the guest moves 2.56 Å", "top, eV": 0.97}]}, "run_times": ["r²SCAN relaxation of the perfect supercell, in our DFT code (144 atoms): 132 s on 16 vCPUs (AMD EPYC).", "r²SCAN single points at the full cutoff, on the fine mesh with a search for lower electronic states, and on the coarse mesh, in our DFT code, 5 runs (144 to 145 atoms): 1,093 to 2,728 s each on 32 vCPUs (AMD EPYC).", "single points in PBEsol, RPBE, optB86b-vdW, in our DFT code, 2 runs (144 to 145 atoms): 230 to 3,624 s each on 8 vCPUs (AMD EPYC).", "relaxations of a reference crystal or molecule in each functional, in our DFT code, 8 runs (2 to 16 atoms): 5 to 34 s each on 8 vCPUs (AMD EPYC).", "a search for forms and paths with the learned potential PET-OMat-S 1.0, which only proposes structures (145 atoms): 763 s on 8 vCPUs (Intel Xeon).", "a stretch of the search for the lowest path, which is many r²SCAN relaxations and elastic bands, in our DFT code, 2 runs (145 atoms): 937 to 4,187 s each on 16 vCPUs (Intel Xeon)."]}